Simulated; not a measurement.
{"formula": "BaRhGe2", "space_group": "Cmcm", "property": "plasma frequency and Fermi velocity", "method": {"name": "r²SCAN", "program": "The DFT code and BoltzTraP2 26.3.1", "known_error": "In our tests on 28 metals, its plasma frequencies missed the measured ones by 13% in the median and were mostly too high, most of all in the magnets Fe and FeSn, at 1.7 and 2.6 times the measured."}, "notes": ["BoltzTraP2 interpolated the bands from 216 irreducible k-points. The sums over the Fermi surface are at 300 K, without spin–orbit coupling. The plasma frequency is Drude's, unscreened. All electrons are taken to have one mean free path λ, which isn't calculated. Correlations that make electrons heavier are left out."], "structure": {"cell": {"a": 4.733, "b": 17.793, "c": 4.337}, "sites": [["Ba", "4c", 0, 0.1055, 0.25], ["Rh", "4c", 0, 0.3161, 0.25], ["Ge", "4c", 0, 0.4574, 0.25], ["Ge", "4c", 0, 0.7513, 0.25]], "relaxed_in": "r²SCAN", "starting_structure": "a guess, made by putting other elements into a known structure and scaling its cell"}, "values": {"plasma_frequency_eV": 3.92, "rms_fermi_velocity_1e5_m_per_s": 5.13, "resistivity_times_mean_free_path_1e-16_ohm_m2": 16.9, "lowest_plasma_frequency_eV": 2.4, "highest_plasma_frequency_eV": 5.31, "resistivity_times_mean_free_path_along_best_axis_1e-16_ohm_m2": 9.15, "resistivity_times_mean_free_path_along_worst_axis_1e-16_ohm_m2": 42.2}, "ground_state": {"method": "r²SCAN", "program": "dft", "energy_above_hull_meV_per_atom": 114, "magnetic_order": "none"}, "notes_on_the_results": {"notes": ["The plasma frequency is 5.31 eV along c, 3.48 along a and 2.40 along b, with a root mean square of 3.92. On their own k-mesh, these sums have 0.51 states per eV and atom at the Fermi level.", "The resistivity times λ is 9.15 × 10⁻¹⁶ Ω m² along c, 22.5 along a and 42.2 along b, with a harmonic mean of 16.9."]}, "run_times": {"this_property": ["r²SCAN single point with band energies (8 atoms, 280 k-points, bands at 85 k-points): 24 s on 4 vCPUs (AMD EPYC).", "r²SCAN single point with band energies, 2 runs (8 atoms, 280 k-points): 12 s (bands at 216 k-points) and 13 s (bands at 320 k-points) on 16 vCPUs (AMD EPYC).", "BoltzTraP2, band interpolation and Boltzmann transport, 2 runs (8 atoms, 6 bands): 4 s (85 irreducible k-points) and 5 s (216 irreducible k-points) on 4 vCPUs (AMD EPYC).", "Together these used 8.9 vCPU-minutes."]}}